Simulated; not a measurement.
{"subject": "Diffusion of Ta along the Σ9 (221)[1-10] symmetric tilt boundary of Cu (fcc)", "series": ["Solutes and the host's own atoms diffusing along the Σ9 (221)[1-10] symmetric tilt boundary of Cu (fcc), in which the moving element changes", "Diffusion of Ta along grain boundaries of Cu (fcc), in which the boundary changes", "Diffusion of Ta along the Σ9 (221)[1-10] symmetric tilt boundary of metals, in which the host changes"], "method": "Plane-wave PAW r²SCAN, at a cutoff of 450 eV, with no spin–orbit coupling, zero-point energy, tunnelling or entropy. The periodic cell has 160 sites and one defect, 9.1 Å from its images. Its size is fixed, as are the atoms at its second boundary, 12.2 Å away. The perfect crystal's cell has 108 sites, and meshes that are about as dense. A learned potential proposed the defect's forms and the hops between them, some of several atoms at once, within about 4.5 Å of the boundary. An optimiser of ours then relaxed on r²SCAN's forces the forms that might be lowest, and the forms and saddles of the lowest routes, aiming at 0.03 eV/Å, on 5 k-points and with a Gaussian smearing of 0.25 eV. It passed by those of the host's hops that the potential, corrected by the case's DFT results, put about 0.3 eV or more under their route's top. Hops in which atoms pass from site to site in a ring round the cell were left out. Each relaxed hop was traced from end to end, in steps that move no atom by more than about 1 Å, so a short one may have no points but its ends and its top. No frequencies were calculated. Each energy is a single point on 31 k-points, with a search for lower electronic states, extrapolated from a smearing of 0.15 eV. There the program solves a few k-points and interpolates to the rest, and the search's trials take a coarser mesh. The other methods are such single points on r²SCAN's deciding structures, on 31 k-points, scaled to their own volume of Cu: PBEsol (360 eV, lengths × 0.9964) and RPBE (360 eV, lengths × 1.0269). Lengths, charges and moments are r²SCAN's. A route is a chain of hops that carries Ta on without end, at least partly along the named direction, and its migration barrier is its highest point over that defect's lowest form. A guest and its vacancy or extra atom travel together, within about half the cell's width, so routes on which they part are left out. Each activation energy counts from the lowest state in its own cell, so where the boundary binds the mover it can have a higher one than the crystal and still carry more. An activation energy adds the cost of forming that defect from the lowest state of Ta in the same cell, with the host's atoms taken from or given to the perfect crystal.", "known_errors": "In random cases without a gap, a second search, twice as hard and on another potential, changed the easiest direction's value by 0.03 eV on average (2% of the mean value), and by over 0.1 eV in 4 of 32, and the other direction's by 0.02 eV on average (1% of the mean value), and by over 0.1 eV in 3 of 32. In tests, mostly of metals' grain boundaries, a new search in a cell of about twice the area changed the easiest direction's value by 0.15 eV on average (8% of the mean value), and by over 0.1 eV in 7 of 12, and the other direction's by 0.13 eV on average (6% of the mean value), and by over 0.1 eV in 3 of 11. One ordered boundary or interface at 0 K isn't a real one, which is more disordered and has many routes.", "lab_check": "This sort missed its lab check, of activation energies in metals. Differences between guests in one metal were off by 0.41 eV, or 148% of their measured size. Differences between metals' self-diffusion were off by 0.50 eV, or 54% of their measured size. Most guests' measurements are of the triple product, which includes segregation, and were compared with the route's top over the guest in the perfect crystal. The median of three of our higher-energy boundaries stood for a polycrystal. Each was taken in its easiest direction, though a real polycrystal needs the harder ones too.", "clean_boundary": {"method": "r²SCAN", "crystal": "fcc", "sigma": 9, "disorientation_deg": 38.94, "energy_J_m2": 0.876, "excess_volume_A": 0.25, "work_of_separation_J_m2": 2.66, "roomiest_hole_radius_A": 1.96, "roomiest_hole_radius_in_the_bulk_A": 1.79, "repeat_in_coincidence_cells": 1, "found_by": "A search of 1,177 trials on interatomic potentials, ranked by the learned PET-MAD, varied the grains' slide, the boundary's number of atoms and its repeat, at the crystal's composition. r²SCAN relaxed the lowest candidates, and this is the lowest of those that ended soundly, or the simplest that ties with it."}, "doubts": ["Some of these results are doubtful; see the notes after them."], "in_the_perfect_crystal": [{"defect": "Ta on a site", "searched": {"PET-MAD": {"starts": 5, "forms": 1}, "r²SCAN": {"forms": 1}}, "forms": [{"form": "A", "Ta": {"neighbours_A": {"Cu": [2.59, 2.59, 2.59, 2.59, 2.59, 2.59, 2.59, 2.59, 2.59, 2.59, 2.59, 2.59]}, "next_atom_beyond_those_A": 3.57, "Voronoi_volume_A3": 12.3, "from_the_nearest_Cu_site_A": 0.0, "Bader_charge_e": 1.18, "moment_muB": 0.0}, "over_the_lowest_form_eV": {"r²SCAN": 0.0}}], "lowest_form_over_the_lowest_state_of_Ta_here_eV": {"r²SCAN": 0.0, "PBEsol": 0.0, "RPBE": 0.0}}, {"defect": "Ta in place of Cu, with one Cu vacancy", "searched": {"PET-MAD": {"starts": 20, "forms": 6, "paths": 8}, "r²SCAN": {"forms": 6, "paths": 2}}, "forms": [{"form": "A", "Ta": {"neighbours_A": {"Cu": [2.59, 2.59, 2.59, 2.59, 2.59, 2.59, 2.59, 2.59, 2.6, 2.6, 2.6, 2.6]}, "next_atom_beyond_those_A": 3.57, "Voronoi_volume_A3": 12.3, "from_the_nearest_Cu_site_A": 0.01, "Bader_charge_e": 1.18, "moment_muB": 0.0}, "emptiest_Cu_site_before_it_was_emptied": {"neighbours_A": {"Cu": [2.53, 2.53, 2.53, 2.53, 2.53, 2.53, 2.53, 2.53, 2.53, 2.53, 2.53, 2.53]}, "next_atom_beyond_those_A": 3.58, "Voronoi_volume_A3": 11.4}, "nearest_atom_to_that_site_now_A": 2.48, "Ta_to_that_A": 6.68, "over_the_lowest_form_eV": {"r²SCAN": 0.0}}, {"form": "B", "Ta": {"neighbours_A": {"Cu": [2.55, 2.55, 2.55, 2.55, 2.58, 2.58, 2.64, 2.64, 2.64, 2.64, 2.67]}, "next_atom_beyond_those_A": 3.39, "Voronoi_volume_A3": 13.5, "from_the_nearest_Cu_site_A": 0.16, "Bader_charge_e": 1.19, "moment_muB": 0.0}, "emptiest_Cu_site_before_it_was_emptied": {"neighbours_A": {"Cu": [2.53, 2.53, 2.53, 2.53, 2.53, 2.53, 2.53, 2.53, 2.53, 2.53, 2.53, 2.53]}, "next_atom_beyond_those_A": 3.58, "Voronoi_volume_A3": 11.4}, "nearest_atom_to_that_site_now_A": 2.36, "Ta_to_that_A": 2.36, "over_the_lowest_form_eV": {"r²SCAN": 0.01}}, {"form": "C", "Ta": {"neighbours_A": {"Cu": [2.58, 2.58, 2.58, 2.58, 2.59, 2.59, 2.6, 2.6, 2.6, 2.6, 2.61, 2.62]}, "next_atom_beyond_those_A": 3.55, "Voronoi_volume_A3": 12.3, "from_the_nearest_Cu_site_A": 0.03, "Bader_charge_e": 1.18, "moment_muB": 0.0}, "emptiest_Cu_site_before_it_was_emptied": {"neighbours_A": {"Cu": [2.53, 2.53, 2.53, 2.53, 2.53, 2.53, 2.53, 2.53, 2.53, 2.53, 2.53, 2.53]}, "next_atom_beyond_those_A": 3.58, "Voronoi_volume_A3": 11.4}, "nearest_atom_to_that_site_now_A": 2.41, "Ta_to_that_A": 5.03, "over_the_lowest_form_eV": {"r²SCAN": 0.02}}, {"form": "D", "Ta": {"neighbours_A": {"Cu": [2.58, 2.58, 2.58, 2.59, 2.59, 2.59, 2.59, 2.59, 2.59, 2.59, 2.59, 2.59]}, "next_atom_beyond_those_A": 3.57, "Voronoi_volume_A3": 12.2, "from_the_nearest_Cu_site_A": 0.0, "Bader_charge_e": 1.17, "moment_muB": 0.0}, "emptiest_Cu_site_before_it_was_emptied": {"neighbours_A": {"Cu": [2.53, 2.53, 2.53, 2.53, 2.53, 2.53, 2.53, 2.53, 2.53, 2.53, 2.53, 2.53]}, "next_atom_beyond_those_A": 3.58, "Voronoi_volume_A3": 11.4}, "nearest_atom_to_that_site_now_A": 2.48, "Ta_to_that_A": 3.58, "over_the_lowest_form_eV": {"r²SCAN": 0.06}}], "lowest_form_over_the_lowest_state_of_Ta_here_eV": {"r²SCAN": 1.12, "PBEsol": 1.22, "RPBE": 0.97}, "main_hops": [{"hop": 1, "between_forms": ["B", "B"], "atoms_that_move_A": [["Ta", 2.2]], "Ta_at_the_top": {"neighbours_A": {"Cu": [2.45, 2.45, 2.45, 2.45, 2.75, 2.75, 2.75, 2.75]}, "next_atom_beyond_those_A": 3.27, "Voronoi_volume_A3": 15.1, "Bader_charge_e": 1.21, "moment_muB": 0.0}, "top_over_its_two_ends_eV": {"r²SCAN": [0.76, 0.76]}, "top_over_the_lowest_form_eV": {"r²SCAN": 0.77}}], "lowest_route_in_any_direction": {"hops_in_a_repeat": 5, "repeat_A": 2.53, "highest_hop": 1, "migration_barrier_eV": {"r²SCAN": 0.77, "PBEsol": 0.75, "RPBE": 0.79}}}, {"defect": "Ta as an interstitial, or on a site beside an interstitial Cu atom", "not_calculated": "The learned potential put this defect's forms, and any routes that it found, over 1 eV above another's."}], "at_the_boundary": [{"defect": "Ta on a site", "searched": {"PET-MAD": {"starts": 23, "forms": 7}, "r²SCAN": {"forms": 1}}, "forms": [{"form": "A", "Ta": {"height_A": 0.67, "neighbours_A": {"Cu": [2.45, 2.55, 2.55, 2.6, 2.61, 2.7, 2.7, 2.72, 2.76, 2.76, 2.81]}, "next_atom_beyond_those_A": 3.11, "Voronoi_volume_A3": 13.8, "from_the_nearest_Cu_site_A": 0.38, "Bader_charge_e": 1.25, "moment_muB": 0.0}, "over_the_lowest_form_eV": {"r²SCAN": 0.0}}], "lowest_form_over_the_lowest_state_of_Ta_here_eV": {"r²SCAN": 0.0, "PBEsol": 0.0, "RPBE": 0.0}}, {"defect": "Ta in place of Cu, with one Cu vacancy", "searched": {"PET-MAD": {"starts": 178, "forms": 137, "paths": 190}, "r²SCAN": {"forms": 9, "paths": 7, "further_tops_looked_at": 8}}, "forms": [{"form": "A", "Ta": {"height_A": 0.19, "neighbours_A": {"Cu": [2.64, 2.64, 2.67, 2.67, 2.7, 2.7, 2.71, 2.71, 2.76, 2.86, 2.87, 3.1, 3.29, 3.3]}, "next_atom_beyond_those_A": 3.55, "Voronoi_volume_A3": 15.2, "from_the_nearest_Cu_site_A": 0.95, "Bader_charge_e": 1.26, "moment_muB": 0.0}, "emptiest_Cu_site_before_it_was_emptied": {"height_A": 0.54, "neighbours_A": {"Cu": [2.36, 2.45, 2.46, 2.46, 2.47, 2.47, 2.49, 2.49, 2.53, 2.53]}, "next_atom_beyond_those_A": 3.46, "Voronoi_volume_A3": 11.7}, "nearest_atom_to_that_site_now_A": 1.54, "Ta_to_that_A": 1.54, "over_the_lowest_form_eV": {"r²SCAN": 0.0}}, {"form": "B", "Ta": {"height_A": 0.56, "neighbours_A": {"Cu": [2.52, 2.52, 2.56, 2.62, 2.64, 2.72, 2.75, 2.83, 2.92, 2.96, 2.96, 3.01, 3.08]}, "next_atom_beyond_those_A": 3.2, "Voronoi_volume_A3": 14.5, "from_the_nearest_Cu_site_A": 0.62, "Bader_charge_e": 1.26, "moment_muB": -0.0}, "emptiest_Cu_site_before_it_was_emptied": {"height_A": 0.54, "neighbours_A": {"Cu": [2.36, 2.45, 2.46, 2.46, 2.47, 2.47, 2.49, 2.49, 2.53, 2.53]}, "next_atom_beyond_those_A": 3.46, "Voronoi_volume_A3": 11.7}, "nearest_atom_to_that_site_now_A": 1.49, "Ta_to_that_A": 2.05, "host_atoms_well_off_their_sites": 1, "over_the_lowest_form_eV": {"r²SCAN": 0.31}}, {"form": "C", "Ta": {"height_A": 0.72, "neighbours_A": {"Cu": [2.44, 2.53, 2.56, 2.6, 2.66, 2.7, 2.71, 2.72, 2.73, 2.76, 2.79, 3.1, 3.12, 3.18]}, "next_atom_beyond_those_A": 3.6, "Voronoi_volume_A3": 13.6, "from_the_nearest_Cu_site_A": 0.35, "Bader_charge_e": 1.22, "moment_muB": 0.0}, "emptiest_Cu_site_before_it_was_emptied": {"height_A": 0.54, "neighbours_A": {"Cu": [2.36, 2.45, 2.46, 2.46, 2.47, 2.47, 2.49, 2.49, 2.53, 2.53]}, "next_atom_beyond_those_A": 3.46, "Voronoi_volume_A3": 11.7}, "nearest_atom_to_that_site_now_A": 1.59, "Ta_to_that_A": 3.42, "host_atoms_well_off_their_sites": 1, "over_the_lowest_form_eV": {"r²SCAN": 0.62}}, {"form": "D", "Ta": {"height_A": 0.76, "neighbours_A": {"Cu": [2.44, 2.51, 2.6, 2.61, 2.67, 2.73, 2.73, 2.76, 2.77, 2.81, 2.94]}, "next_atom_beyond_those_A": 3.11, "Voronoi_volume_A3": 14.7, "from_the_nearest_Cu_site_A": 0.36, "Bader_charge_e": 1.24, "moment_muB": 0.0}, "emptiest_Cu_site_before_it_was_emptied": {"height_A": 1.05, "neighbours_A": {"Cu": [2.36, 2.46, 2.46, 2.5, 2.53, 2.53, 2.53, 2.53, 2.56, 2.56]}, "next_atom_beyond_those_A": 3.07, "Voronoi_volume_A3": 12.4}, "nearest_atom_to_that_site_now_A": 2.02, "Ta_to_that_A": 2.34, "over_the_lowest_form_eV": {"r²SCAN": 0.7}}, {"form": "E", "Ta": {"height_A": 0.55, "neighbours_A": {"Cu": [2.43, 2.5, 2.52, 2.55, 2.55, 2.56, 2.59, 2.63, 2.64, 2.8]}, "next_atom_beyond_those_A": 3.3, "Voronoi_volume_A3": 13.3, "from_the_nearest_Cu_site_A": 0.19, "Bader_charge_e": 1.14, "moment_muB": 0.0}, "emptiest_Cu_site_before_it_was_emptied": {"height_A": 0.54, "neighbours_A": {"Cu": [2.36, 2.45, 2.46, 2.46, 2.47, 2.47, 2.49, 2.49, 2.53, 2.53]}, "next_atom_beyond_those_A": 3.46, "Voronoi_volume_A3": 11.7}, "nearest_atom_to_that_site_now_A": 1.43, "Ta_to_that_A": 2.54, "host_atoms_well_off_their_sites": 1, "over_the_lowest_form_eV": {"r²SCAN": 1.07}}, {"form": "F", "Ta": {"height_A": 0.52, "neighbours_A": {"Cu": [2.52, 2.52, 2.53, 2.54, 2.54, 2.56, 2.58, 2.58, 2.6, 2.71]}, "next_atom_beyond_those_A": 3.4, "Voronoi_volume_A3": 13.2, "from_the_nearest_Cu_site_A": 0.11, "Bader_charge_e": 1.15, "moment_muB": 0.0}, "emptiest_Cu_site_before_it_was_emptied": {"height_A": 0.54, "neighbours_A": {"Cu": [2.36, 2.45, 2.46, 2.46, 2.47, 2.47, 2.49, 2.49, 2.53, 2.53]}, "next_atom_beyond_those_A": 3.46, "Voronoi_volume_A3": 11.7}, "nearest_atom_to_that_site_now_A": 1.51, "Ta_to_that_A": 4.05, "host_atoms_well_off_their_sites": 1, "over_the_lowest_form_eV": {"r²SCAN": 1.09}}], "lowest_form_over_the_lowest_state_of_Ta_here_eV": {"r²SCAN": 0.13, "PBEsol": 0.11, "RPBE": 0.15}, "main_hops": [{"hop": 1, "between_forms": ["D", "C"], "atoms_that_move_A": [["Ta", 2.43], ["Cu", 1.81]], "Ta_at_the_top": {"height_A": 0.56, "neighbours_A": {"Cu": [2.48, 2.55, 2.55, 2.55, 2.66, 2.79, 2.84, 2.84, 2.89, 2.9, 3.11, 3.11]}, "next_atom_beyond_those_A": 3.56, "Voronoi_volume_A3": 15.4, "Bader_charge_e": 1.21, "moment_muB": 0.0}, "top_over_its_two_ends_eV": {"r²SCAN": [0.39, 0.46]}, "top_over_the_lowest_form_eV": {"r²SCAN": 1.08}}, {"hop": 2, "between_forms": ["B", "F"], "atoms_that_move_A": [["Ta", 1.95], ["Cu", 1.73], ["Cu", 1.13]], "Ta_at_the_top": {"height_A": 0.51, "neighbours_A": {"Cu": [2.48, 2.53, 2.54, 2.54, 2.57, 2.58, 2.6, 2.62, 2.66, 2.67]}, "next_atom_beyond_those_A": 3.34, "Voronoi_volume_A3": 13.3, "Bader_charge_e": 1.15, "moment_muB": 0.0}, "top_over_its_two_ends_eV": {"r²SCAN": [0.78, 0.0]}, "top_over_the_lowest_form_eV": {"r²SCAN": 1.09}}, {"hop": 3, "between_forms": ["one that isn't listed", "E"], "atoms_that_move_A": [["Cu", 2.1], ["Cu", 1.52], ["Cu", 0.85]], "Cu_at_the_top": {"height_A": 0.41, "neighbours_A": {"Cu": [2.35, 2.43, 2.45, 2.5, 2.51, 2.52, 2.67, 2.67, 2.79, 2.97]}, "next_atom_beyond_those_A": 3.1, "Voronoi_volume_A3": 13.2, "Bader_charge_e": -0.0, "moment_muB": 0.0}, "top_over_the_lowest_form_eV": {"r²SCAN": 1.23}}, {"hop": 4, "between_forms": ["F", "E"], "atoms_that_move_A": [["Cu", 2.37], ["Cu", 1.59], ["Cu", 1.0]], "Cu_at_the_top": {"height_A": 0.21, "neighbours_A": {"Cu": [2.35, 2.37, 2.47, 2.59, 2.59, 2.73, 2.81, 2.87], "Ta": [2.57]}, "next_atom_beyond_those_A": 3.08, "Voronoi_volume_A3": 14.1, "Bader_charge_e": -0.08, "moment_muB": 0.0}, "top_over_its_two_ends_eV": {"r²SCAN": [0.21, 0.23]}, "top_over_the_lowest_form_eV": {"r²SCAN": 1.3}}], "lowest_route_along_[1-10]": {"hops_in_a_repeat": 4, "repeat_A": {"[1-10]": 2.53, "[11-4]": 0.0}, "highest_hop": 1, "migration_barrier_eV": {"r²SCAN": 1.08, "PBEsol": 1.13, "RPBE": 0.96}}, "lowest_route_along_[11-4]": {"hops_in_a_repeat": 14, "repeat_A": {"[1-10]": 2.53, "[11-4]": 7.59}, "highest_hop": 4, "migration_barrier_eV": {"r²SCAN": 1.3, "PBEsol": 1.33, "RPBE": 1.01}}}, {"defect": "Ta as an interstitial, or on a site beside an interstitial Cu atom", "searched": {"PET-MAD": {"starts": 155, "forms": 48, "paths": 448}, "r²SCAN": {"forms": 15, "paths": 9, "further_tops_looked_at": 4}}, "forms": [{"form": "A", "Ta": {"height_A": 0.54, "neighbours_A": {"Cu": [2.49, 2.56, 2.57, 2.61, 2.62, 2.63, 2.66, 2.72, 2.85, 2.89, 3.02, 3.02, 3.05, 3.1]}, "next_atom_beyond_those_A": 3.3, "Voronoi_volume_A3": 14.0, "from_the_nearest_Cu_site_A": 0.51, "Bader_charge_e": 1.26, "moment_muB": 0.0}, "Cu_atom_farthest_off_a_site": {"height_A": 0.39, "neighbours_A": {"Cu": [2.27, 2.28, 2.28, 2.3, 2.32, 2.33, 2.47, 2.48, 2.59, 2.81]}, "next_atom_beyond_those_A": 3.26, "Voronoi_volume_A3": 10.5, "from_the_nearest_Cu_site_A": 1.69}, "Ta_to_that_A": 4.12, "host_atoms_well_off_their_sites": 1, "over_the_lowest_form_eV": {"r²SCAN": 0.0}}, {"form": "B", "Ta": {"height_A": 1.54, "neighbours_A": {"Cu": [2.59, 2.59, 2.59, 2.63, 2.65, 2.66, 2.67, 2.69, 2.7, 2.72, 2.78, 2.86, 3.13, 3.21]}, "next_atom_beyond_those_A": 3.48, "Voronoi_volume_A3": 13.8, "from_the_nearest_Cu_site_A": 0.15, "Bader_charge_e": 1.25, "moment_muB": 0.0}, "Cu_atom_farthest_off_a_site": {"height_A": 1.34, "neighbours_A": {"Cu": [2.38, 2.41, 2.41, 2.44, 2.47, 2.49, 2.58, 2.64, 2.69, 2.94], "Ta": [2.78]}, "next_atom_beyond_those_A": 3.29, "Voronoi_volume_A3": 12.3, "from_the_nearest_Cu_site_A": 1.41}, "Ta_to_that_A": 2.78, "host_atoms_well_off_their_sites": 4, "over_the_lowest_form_eV": {"r²SCAN": 0.03}}, {"form": "C", "Ta": {"height_A": 1.53, "neighbours_A": {"Cu": [2.5, 2.59, 2.61, 2.67, 2.68, 2.72, 2.72, 2.73, 2.77, 2.77, 2.82, 2.82, 3.02]}, "next_atom_beyond_those_A": 3.35, "Voronoi_volume_A3": 14.1, "from_the_nearest_Cu_site_A": 0.03, "Bader_charge_e": 1.26, "moment_muB": 0.0}, "Cu_atom_farthest_off_a_site": {"height_A": 0.08, "neighbours_A": {"Cu": [2.31, 2.36, 2.4, 2.41, 2.42, 2.47, 2.62, 2.65, 2.66, 2.69]}, "next_atom_beyond_those_A": 3.08, "Voronoi_volume_A3": 11.9, "from_the_nearest_Cu_site_A": 1.32}, "Ta_to_that_A": 4.42, "host_atoms_well_off_their_sites": 4, "over_the_lowest_form_eV": {"r²SCAN": 0.05}}, {"form": "D", "Ta": {"height_A": 0.68, "neighbours_A": {"Cu": [2.45, 2.55, 2.56, 2.57, 2.57, 2.7, 2.74, 2.75, 2.77, 2.81, 2.84, 3.09]}, "next_atom_beyond_those_A": 3.17, "Voronoi_volume_A3": 13.8, "from_the_nearest_Cu_site_A": 0.37, "Bader_charge_e": 1.25, "moment_muB": 0.0}, "Cu_atom_farthest_off_a_site": {"height_A": 0.48, "neighbours_A": {"Cu": [2.22, 2.24, 2.3, 2.31, 2.32, 2.35, 2.39, 2.41]}, "next_atom_beyond_those_A": 2.89, "Voronoi_volume_A3": 10.6, "from_the_nearest_Cu_site_A": 1.84}, "Ta_to_that_A": 3.86, "host_atoms_well_off_their_sites": 1, "over_the_lowest_form_eV": {"r²SCAN": 0.13}}, {"form": "E", "Ta": {"height_A": 0.51, "neighbours_A": {"Cu": [2.53, 2.57, 2.59, 2.62, 2.63, 2.66, 2.66, 2.72, 2.73, 2.79, 2.82, 2.88, 2.91, 3.17]}, "next_atom_beyond_those_A": 3.6, "Voronoi_volume_A3": 13.4, "from_the_nearest_Cu_site_A": 0.93, "Bader_charge_e": 1.22, "moment_muB": 0.0}, "Cu_atom_farthest_off_a_site": {"height_A": 0.04, "neighbours_A": {"Cu": [2.33, 2.38, 2.41, 2.43, 2.46, 2.48, 2.61, 2.63, 2.7], "Ta": [2.66]}, "next_atom_beyond_those_A": 2.96, "Voronoi_volume_A3": 11.9, "from_the_nearest_Cu_site_A": 1.32}, "Ta_to_that_A": 2.66, "host_atoms_well_off_their_sites": 5, "over_the_lowest_form_eV": {"r²SCAN": 0.2}}, {"form": "F", "Ta": {"height_A": 0.54, "neighbours_A": {"Cu": [2.44, 2.47, 2.49, 2.5, 2.6, 2.6, 2.67, 2.69, 2.7, 2.84, 2.93, 3.07]}, "next_atom_beyond_those_A": 3.26, "Voronoi_volume_A3": 13.3, "from_the_nearest_Cu_site_A": 0.3, "Bader_charge_e": 1.21, "moment_muB": 0.0}, "Cu_atom_farthest_off_a_site": {"height_A": 0.5, "neighbours_A": {"Cu": [2.21, 2.26, 2.3, 2.34, 2.36, 2.38, 2.41], "Ta": [2.47]}, "next_atom_beyond_those_A": 2.95, "Voronoi_volume_A3": 10.8, "from_the_nearest_Cu_site_A": 1.8}, "Ta_to_that_A": 2.47, "host_atoms_well_off_their_sites": 1, "over_the_lowest_form_eV": {"r²SCAN": 0.5}}, {"form": "G", "Ta": {"height_A": 1.3, "neighbours_A": {"Cu": [2.5, 2.52, 2.52, 2.56, 2.57, 2.58, 2.62, 2.66, 2.66, 2.81, 2.82]}, "next_atom_beyond_those_A": 3.37, "Voronoi_volume_A3": 13.4, "from_the_nearest_Cu_site_A": 1.42, "Bader_charge_e": 1.2, "moment_muB": 0.0}, "host_atoms_well_off_their_sites": 3, "over_the_lowest_form_eV": {"r²SCAN": 0.63}}], "lowest_form_over_the_lowest_state_of_Ta_here_eV": {"r²SCAN": 0.85, "PBEsol": 0.85, "RPBE": 0.73}, "main_hops": [{"hop": 1, "between_forms": ["E", "G"], "atoms_that_move_A": [["Cu", 1.81], ["Cu", 1.36], ["Ta", 1.34], ["Cu", 1.25], ["Cu", 1.12], ["Cu", 1.05], ["Cu", 0.92]], "Ta_at_the_top": {"height_A": 1.15, "neighbours_A": {"Cu": [2.5, 2.53, 2.55, 2.55, 2.58, 2.6, 2.63, 2.68, 2.73, 2.82]}, "next_atom_beyond_those_A": 3.17, "Voronoi_volume_A3": 13.9, "Bader_charge_e": 1.23, "moment_muB": 0.0}, "top_over_its_two_ends_eV": {"r²SCAN": [0.52, 0.09]}, "top_over_the_lowest_form_eV": {"r²SCAN": 0.72}}, {"hop": 2, "between_forms": ["D", "F"], "atoms_that_move_A": [["Cu", 2.43], ["Cu", 1.95], ["Cu", 1.95], ["Ta", 1.92]], "Ta_at_the_top": {"height_A": 0.29, "neighbours_A": {"Cu": [2.38, 2.48, 2.54, 2.6, 2.61, 2.64, 2.66, 2.68, 2.74, 2.77]}, "next_atom_beyond_those_A": 3.14, "Voronoi_volume_A3": 13.4, "Bader_charge_e": 1.23, "moment_muB": 0.0}, "top_over_its_two_ends_eV": {"r²SCAN": [0.94, 0.57]}, "top_over_the_lowest_form_eV": {"r²SCAN": 1.08}}], "lowest_route_along_[1-10]": {"hops_in_a_repeat": 5, "repeat_A": {"[1-10]": 2.53, "[11-4]": 0.0}, "highest_hop": 1, "migration_barrier_eV": {"r²SCAN": 0.72, "PBEsol": 0.72, "RPBE": 0.62}}, "lowest_route_along_[11-4]": {"hops_in_a_repeat": 14, "repeat_A": {"[1-10]": 2.53, "[11-4]": 7.59}, "highest_hop": 2, "migration_barrier_eV": {"r²SCAN": 1.08, "PBEsol": 1.08, "RPBE": 0.91}}}], "result": {"in the perfect crystal": {"carried_in_r²SCAN_by": "Ta in place of Cu, with one Cu vacancy", "activation_energy_eV": {"r²SCAN": 1.89, "PBEsol": 1.97, "RPBE": 1.76}}, "along [1-10]": {"carried_in_r²SCAN_by": "Ta in place of Cu, with one Cu vacancy", "activation_energy_eV": {"r²SCAN": 1.21, "PBEsol": 1.24, "RPBE": 1.11}}, "along [11-4]": {"carried_in_r²SCAN_by": "Ta in place of Cu, with one Cu vacancy", "activation_energy_eV": {"r²SCAN": 1.43, "PBEsol": 1.44, "RPBE": 1.17}}, "segregation_energy_eV_negative_if_bound": {"r²SCAN": -0.31, "PBEsol": -0.32, "RPBE": -0.18}, "easiest_top_over_the_lowest_state_in_the_perfect_crystal_eV": {"r²SCAN": 0.91, "PBEsol": 0.92, "RPBE": 0.93}, "easiest_direction_less_the_perfect_crystal_eV": {"r²SCAN": -0.67, "PBEsol": -0.73, "RPBE": -0.65}, "agreement": "The methods agree on the sign. In r²SCAN, PBEsol and RPBE the activation energy is lower along the boundary. They span 0.08 eV, or 11% of the largest.", "with_the_segregation_energy_counted": {"about": "That difference plus the segregation energy is the change in the activation energy of the flux of Ta, while it's dilute and in equilibrium with the perfect crystal. A strongly bound one soon fills its sites, and then gains less.", "easiest_direction_less_the_perfect_crystal_eV": {"r²SCAN": -0.98, "PBEsol": -1.05, "RPBE": -0.83}, "agreement": "The methods agree on the sign. In r²SCAN, PBEsol and RPBE that flux has a lower activation energy along the boundary. They span 0.22 eV, or 21% of the largest."}, "log10_rates": {"about": "The common logarithm of (kT/h) exp(−E/kT), per second, with that activation energy as E. The prefactor is assumed, and entropies and correlation are left out, so it may be off by a few powers of ten.", "at_100_C": {"easiest direction": {"r²SCAN": -3.5, "PBEsol": -3.9, "RPBE": -2.1, "spread": 1.8}, "perfect crystal": {"r²SCAN": -12.6, "PBEsol": -13.7, "RPBE": -10.9, "spread": 2.8}}, "at_400_C": {"easiest direction": {"r²SCAN": 4.1, "PBEsol": 3.9, "RPBE": 4.8, "spread": 0.9}, "perfect crystal": {"r²SCAN": -1.0, "PBEsol": -1.6, "RPBE": -0.0, "spread": 1.6}}}}, "structures": {"of": "Ta in place of Cu, with one Cu vacancy, at the boundary, relaxed in r²SCAN", "cell_A": [[5.0567, 7.5851, 0.0], [-5.0567, 7.5851, 0.0], [0.0, 0.0, 24.3459]], "boundary_at_z_A": 12.17, "symbols": "Cu Cu Cu Cu Cu Cu Cu Cu Cu Cu Cu Cu Cu Cu Cu Cu Cu Cu Cu Cu Cu Cu Cu Cu Cu Cu Cu Cu Cu Cu Cu Cu Cu Cu Cu Cu Cu Cu Cu Cu Cu Cu Cu Cu Cu Cu Cu Cu Cu Cu Cu Cu Cu Cu Cu Cu Cu Cu Cu Cu Cu Cu Cu Cu Cu Cu Cu Cu Cu Cu Cu Cu Cu Cu Cu Cu Cu Cu Cu Cu Cu Cu Cu Cu Cu Cu Cu Cu Cu Cu Cu Cu Cu Cu Cu Cu Cu Cu Cu Cu Cu Cu Cu Cu Cu Cu Cu Cu Cu Cu Cu Cu Cu Cu Cu Cu Cu Cu Cu Cu Cu Cu Cu Cu Cu Cu Cu Cu Cu Cu Cu Cu Cu Cu Cu Cu Cu Cu Cu Cu Cu Cu Cu Cu Cu Cu Cu Cu Cu Cu Cu Cu Cu Cu Cu Cu Cu Cu Ta", "lowest_form_A": [[-2.53, 8.45, 0.55], [-1.26, 10.5, 1.05], [-2.53, 12.67, 1.56], [-1.26, 8.88, 22.79], [-2.53, 14.29, 23.3], [-1.26, 12.24, 23.8], [0.0, 0.87, 0.55], [1.26, 2.92, 1.05], [0.0, 5.09, 1.56], [1.26, 1.3, 22.79], [0.0, 6.71, 23.3], [1.26, 4.66, 23.8], [0.0, 8.45, 0.55], [1.26, 10.5, 1.05], [0.0, 12.67, 1.56], [1.26, 8.88, 22.79], [0.0, 14.29, 23.3], [1.26, 12.24, 23.8], [2.53, 8.45, 0.55], [3.79, 10.5, 1.05], [2.53, 12.67, 1.56], [3.79, 8.88, 22.79], [2.53, 14.29, 23.3], [3.79, 12.24, 23.8], [-1.26, 14.72, 2.22], [-2.52, 9.24, 2.87], [-1.26, 11.37, 3.39], [-2.52, 13.46, 3.99], [-1.26, 7.96, 4.64], [-2.52, 10.08, 5.21], [-1.26, 12.19, 5.78], [-2.52, 14.27, 6.41], [-1.27, 8.78, 7.02], [-2.52, 10.91, 7.58], [-1.25, 13.0, 8.2], [-2.52, 15.08, 8.79], [-1.28, 9.61, 9.35], [-2.51, 11.77, 9.98], [-1.24, 13.8, 10.66], [-1.26, 10.41, 11.65], [-2.52, 14.36, 12.73], [-1.23, 12.3, 13.13], [-2.51, 10.18, 13.78], [-1.27, 8.1, 14.38], [-2.52, 13.52, 15.0], [-1.25, 11.43, 15.55], [-2.52, 9.33, 16.17], [-1.25, 14.8, 16.77], [-2.52, 12.68, 17.35], [-1.25, 10.57, 17.94], [-2.52, 8.47, 18.56], [-1.26, 13.95, 19.14], [-2.52, 11.82, 19.72], [-1.26, 9.72, 20.35], [-2.52, 7.62, 20.95], [-1.26, 13.07, 21.48], [-2.53, 10.94, 22.12], [1.27, 7.13, 2.22], [0.0, 1.66, 2.86], [1.27, 3.79, 3.39], [0.0, 5.88, 3.99], [1.27, 0.38, 4.64], [0.01, 2.5, 5.2], [1.27, 4.6, 5.78], [0.01, 6.68, 6.41], [1.28, 1.2, 7.02], [0.02, 3.33, 7.56], [1.28, 5.42, 8.2], [0.01, 7.49, 8.78], [1.31, 2.03, 9.35], [0.04, 4.14, 9.96], [1.28, 6.21, 10.66], [0.03, 0.82, 11.04], [1.3, 2.82, 11.64], [-0.05, 6.8, 12.73], [1.26, 4.72, 13.13], [0.01, 2.57, 13.74], [1.29, 0.51, 14.38], [0.01, 5.95, 14.99], [1.27, 3.84, 15.55], [0.0, 1.75, 16.16], [1.27, 7.22, 16.77], [0.0, 5.1, 17.35], [1.27, 2.99, 17.94], [0.0, 0.89, 18.56], [1.27, 6.36, 19.14], [0.0, 4.23, 19.71], [1.27, 2.13, 20.35], [0.0, 0.04, 20.95], [1.27, 5.48, 21.48], [0.0, 3.36, 22.12], [1.27, 14.72, 2.23], [0.0, 9.24, 2.86], [1.27, 11.38, 3.39], [0.0, 13.46, 3.99], [1.27, 7.96, 4.62], [0.0, 10.08, 5.2], [1.27, 12.19, 5.78], [0.01, 14.27, 6.41], [1.27, 8.79, 6.98], [-0.0, 10.91, 7.56], [1.27, 13.0, 8.2], [0.01, 15.08, 8.78], [1.27, 9.65, 9.29], [-0.01, 11.73, 9.96], [1.28, 13.74, 10.68], [0.01, 8.4, 11.05], [1.27, 10.44, 11.63], [0.08, 14.39, 12.73], [0.02, 10.16, 13.74], [1.28, 8.09, 14.39], [0.02, 13.54, 14.99], [1.28, 11.44, 15.5], [0.02, 9.33, 16.16], [1.27, 14.8, 16.76], [0.01, 12.69, 17.35], [1.28, 10.58, 17.92], [0.01, 8.47, 18.56], [1.27, 13.94, 19.14], [0.01, 11.82, 19.71], [1.27, 9.72, 20.34], [0.0, 7.62, 20.95], [1.27, 13.07, 21.48], [0.0, 10.94, 22.12], [3.79, 14.72, 2.23], [2.53, 9.24, 2.86], [3.8, 11.38, 3.39], [2.53, 13.46, 4.0], [3.8, 7.96, 4.62], [2.54, 10.09, 5.19], [3.8, 12.19, 5.78], [2.54, 14.28, 6.44], [3.8, 8.79, 6.98], [2.54, 10.92, 7.54], [3.8, 13.0, 8.2], [2.54, 15.06, 8.94], [3.81, 9.65, 9.29], [2.54, 11.74, 9.96], [3.81, 13.74, 10.68], [2.55, 8.42, 11.07], [3.82, 10.44, 11.63], [1.31, 12.34, 13.08], [3.77, 12.35, 13.08], [2.54, 10.16, 13.73], [3.81, 8.09, 14.38], [2.54, 13.59, 14.88], [3.8, 11.44, 15.5], [2.54, 9.33, 16.14], [3.8, 14.8, 16.76], [2.54, 12.69, 17.3], [3.8, 10.58, 17.92], [2.54, 8.48, 18.55], [3.8, 13.94, 19.14], [2.53, 11.82, 19.7], [3.8, 9.72, 20.34], [2.53, 7.62, 20.95], [3.79, 13.07, 21.48], [2.53, 10.94, 22.11], [-2.51, 8.07, 11.98]], "top_of_the_easiest_route_A": [[-2.53, 8.45, 0.55], [-1.26, 10.5, 1.05], [-2.53, 12.67, 1.56], [-1.26, 8.88, 22.79], [-2.53, 14.29, 23.3], [-1.26, 12.24, 23.8], [0.0, 0.87, 0.55], [1.26, 2.92, 1.05], [0.0, 5.09, 1.56], [1.26, 1.3, 22.79], [0.0, 6.71, 23.3], [1.26, 4.66, 23.8], [0.0, 8.45, 0.55], [1.26, 10.5, 1.05], [0.0, 12.67, 1.56], [1.26, 8.88, 22.79], [0.0, 14.29, 23.3], [1.26, 12.24, 23.8], [2.53, 8.45, 0.55], [3.79, 10.5, 1.05], [2.53, 12.67, 1.56], [3.79, 8.88, 22.79], [2.53, 14.29, 23.3], [3.79, 12.24, 23.8], [-1.26, 14.73, 2.22], [-2.52, 9.25, 2.86], [-1.26, 11.39, 3.39], [-2.52, 13.48, 3.98], [-1.26, 7.98, 4.62], [-2.52, 10.1, 5.19], [-1.24, 12.23, 5.76], [-2.51, 14.31, 6.38], [-1.26, 8.81, 6.99], [-2.5, 10.96, 7.51], [-1.2, 13.07, 8.17], [-2.49, 15.12, 8.78], [-1.26, 9.64, 9.3], [-2.44, 11.83, 9.83], [-1.23, 13.83, 10.61], [-1.41, 10.29, 11.59], [-2.54, 14.26, 12.72], [-1.27, 12.19, 13.11], [-2.55, 10.07, 13.72], [-1.25, 8.05, 14.36], [-2.47, 13.53, 15.08], [-1.26, 11.36, 15.52], [-2.52, 9.26, 16.15], [-1.24, 14.78, 16.79], [-2.51, 12.65, 17.39], [-1.26, 10.53, 17.93], [-2.52, 8.44, 18.57], [-1.25, 13.92, 19.15], [-2.52, 11.79, 19.73], [-1.26, 9.7, 20.35], [-2.52, 7.6, 20.96], [-1.26, 13.05, 21.48], [-2.53, 10.94, 22.13], [1.27, 7.14, 2.21], [0.01, 1.67, 2.86], [1.27, 3.8, 3.38], [0.0, 5.9, 3.98], [1.27, 0.4, 4.64], [0.01, 2.52, 5.19], [1.27, 4.64, 5.75], [0.01, 6.72, 6.38], [1.28, 1.25, 7.03], [0.0, 3.38, 7.51], [1.28, 5.47, 8.13], [0.01, 7.53, 8.78], [1.28, 2.2, 9.34], [-0.03, 4.25, 9.84], [1.29, 6.23, 10.6], [1.3, 3.51, 11.62], [0.04, 6.67, 12.72], [1.28, 4.73, 13.51], [0.06, 2.49, 13.72], [1.28, 0.41, 14.33], [-0.03, 5.95, 15.08], [1.28, 3.77, 15.67], [0.02, 1.68, 16.15], [1.27, 7.2, 16.8], [0.0, 5.06, 17.39], [1.27, 2.93, 17.98], [0.01, 0.85, 18.57], [1.27, 6.34, 19.16], [0.01, 4.2, 19.73], [1.27, 2.11, 20.37], [0.01, 0.02, 20.96], [1.27, 5.47, 21.49], [0.0, 3.35, 22.13], [1.27, 14.73, 2.22], [0.01, 9.26, 2.86], [1.27, 11.39, 3.4], [0.01, 13.48, 4.0], [1.27, 7.99, 4.61], [0.01, 10.11, 5.2], [1.27, 12.23, 5.8], [0.02, 14.32, 6.43], [1.28, 8.82, 6.98], [0.02, 10.95, 7.57], [1.28, 13.04, 8.24], [0.06, 15.17, 8.95], [1.29, 9.63, 9.32], [0.01, 11.71, 9.99], [1.29, 13.71, 10.68], [0.0, 8.39, 11.11], [1.3, 10.41, 11.63], [-0.06, 14.31, 12.66], [1.28, 12.27, 13.13], [0.01, 10.1, 13.7], [1.28, 8.04, 14.37], [0.01, 13.48, 14.98], [1.28, 11.36, 15.51], [0.01, 9.28, 16.14], [1.27, 14.75, 16.76], [0.01, 12.64, 17.34], [1.27, 10.53, 17.92], [0.0, 8.45, 18.57], [1.27, 13.91, 19.14], [0.01, 11.79, 19.71], [1.27, 9.7, 20.35], [0.0, 7.61, 20.96], [1.27, 13.05, 21.48], [0.0, 10.94, 22.12], [3.79, 14.72, 2.22], [2.53, 9.26, 2.86], [3.8, 11.39, 3.39], [2.53, 13.48, 4.0], [3.81, 7.99, 4.62], [2.54, 10.11, 5.2], [3.79, 12.23, 5.76], [2.53, 14.32, 6.43], [3.82, 8.81, 6.99], [2.54, 10.95, 7.57], [3.77, 13.07, 8.17], [2.5, 15.17, 8.94], [3.84, 9.65, 9.3], [2.57, 11.72, 9.99], [3.8, 13.84, 10.61], [2.61, 8.39, 11.11], [3.99, 10.3, 11.59], [2.62, 14.31, 12.67], [3.84, 12.19, 13.12], [2.56, 10.1, 13.7], [3.81, 8.05, 14.36], [2.55, 13.48, 14.98], [3.82, 11.37, 15.53], [2.55, 9.28, 16.14], [3.78, 14.78, 16.79], [2.54, 12.64, 17.34], [3.81, 10.53, 17.93], [2.54, 8.45, 18.57], [3.8, 13.92, 19.15], [2.54, 11.79, 19.71], [3.8, 9.7, 20.35], [2.53, 7.61, 20.96], [3.79, 13.05, 21.48], [2.53, 10.94, 22.12], [-3.77, 8.62, 11.61]]}, "notes_on_the_results": {"doubts": ["For Ta as an interstitial, or on a site beside an interstitial Cu atom, at the boundary: its highest hop along [1-10] moves 7 atoms at once, by 8.8 Å in all, in a cell only 9.1 Å wide, so its barrier may depend on that width.", "For Ta as an interstitial, or on a site beside an interstitial Cu atom, at the boundary: its highest hop along [11-4] moves 4 atoms at once, by 8.2 Å in all, in a cell only 9.1 Å wide, so its barrier may depend on that width."]}, "run_times": ["search for forms and paths on the learned potential PET-MAD, 22 runs (107 to 161 atoms): 2 to 4,444 s each on 8 vCPUs (AMD EPYC).", "search for forms and paths on the learned potential PET-MAD, 2 runs (159 to 161 atoms): 2,420 to 4,194 s each on 16 vCPUs (AMD EPYC).", "r²SCAN relaxations of forms, paths and saddles in the DFT code, 48 runs (159 to 161 atoms): 157 to 3,316 s each on 16 vCPUs (AMD EPYC, AMD EPYC 9755, Intel Xeon).", "r²SCAN single point, with a search for lower electronic states, in the DFT code, 7 runs (107 to 160 atoms): 23 to 39 s each on one H200.", "PBEsol stresses of the perfect crystal, for its lattice, in the DFT code (1 atoms): 4 s on 16 vCPUs (AMD EPYC).", "PBEsol single point, with a search for lower electronic states, in the DFT code, 5 runs (107 to 160 atoms): 18 to 23 s each on one H200.", "RPBE stresses of the perfect crystal, for its lattice, in the DFT code (1 atoms): 5 s on 16 vCPUs (AMD EPYC).", "RPBE single point, with a search for lower electronic states, in the DFT code, 5 runs (107 to 160 atoms): 18 to 30 s each on one H200.", "r²SCAN single point, with a search for lower electronic states, in the DFT code, 10 runs (159 atoms): 446 to 1,691 s each on 32 vCPUs (AMD EPYC, Intel Xeon).", "PBEsol single point, with a search for lower electronic states, in the DFT code, 3 runs (159 atoms): 448 to 737 s each on 32 vCPUs (AMD EPYC 9755, Intel Xeon).", "RPBE single point, with a search for lower electronic states, in the DFT code, 3 runs (159 atoms): 629 to 740 s each on 32 vCPUs (Intel Xeon).", "r²SCAN relaxations of forms, paths and saddles in the DFT code, in which at least one calculation stopped for want of memory: 4,515 s on 16 vCPUs (AMD EPYC).", "r²SCAN relaxations of forms, paths and saddles in the DFT code (161 atoms): 6,464 s on 32 vCPUs (Intel Xeon).", "r²SCAN single point, with a search for lower electronic states, in the DFT code, 9 runs (161 atoms): 37 to 52 s each on one H100.", "PBEsol single point, with a search for lower electronic states, in the DFT code, 4 runs (161 atoms): 26 to 35 s each on one H100.", "RPBE single point, with a search for lower electronic states, in the DFT code, 4 runs (161 atoms): 28 to 35 s each on one H100.", "r²SCAN single point, with a search for lower electronic states, in the DFT code, 2 runs (108 to 160 atoms): 371 to 700 s each on 16 vCPUs (AMD EPYC).", "PBEsol single point, with a search for lower electronic states, in the DFT code (160 atoms): 460 s on 16 vCPUs (AMD EPYC).", "RPBE single point, with a search for lower electronic states, in the DFT code (160 atoms): 468 s on 16 vCPUs (AMD EPYC).", "r²SCAN relaxations of forms, paths and saddles in the DFT code, 8 runs (107 to 108 atoms): 240 to 584 s each on 8 vCPUs (AMD EPYC, Intel Xeon).", "PBEsol single point, with a search for lower electronic states, in the DFT code (108 atoms): 311 s on 8 vCPUs (AMD EPYC).", "RPBE single point, with a search for lower electronic states, in the DFT code (108 atoms): 339 s on 8 vCPUs (AMD EPYC)."]}